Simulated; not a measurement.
{"formula": "RbAsS3", "space_group": "P2_1", "property": "effective masses", "method": {"name": "r²SCAN+rVV10 without spin–orbit coupling or phonons, as the bare bands' conductivity masses, averaged over each edge's carriers at 300 K", "program": "The DFT code and BoltzTraP2 26.3.1", "known_error": "In our tests against HSE06 with spin–orbit coupling, r²SCAN's mean masses were 8% off for the electrons of 12 semiconductors and 13% off for the holes of nine, which were mostly too light."}, "notes": ["A carrier's mass is the harmonic mean over directions.", "The distance to the next band is the least at one k-point, among the states within 0.1 eV of the edge.", "Coordinates of k are in the reciprocal axes of the conventional cell.", "The remaining notes are on the crystal's structure and ground state.", "The gap in r²SCAN+rVV10 is typically 20 to 30% too narrow, by our tests."], "caution": "The crystal's structure or ground state is in some doubt; see the notes after the results.", "structure": {"cell": {"a": 4.65, "b": 7.458, "c": 8.001, "beta": 99.18}, "sites": [["Rb", "2a", 0.06, 0, 0.1898], ["As", "2a", 0.2794, 0.0367, 0.7567], ["S", "2a", 0.0965, 0.3916, 0.4225], ["S", "2a", 0.4055, 0.5874, 0.445], ["S", "2a", 0.4841, 0.8241, 0.9103]], "relaxed_in": "r²SCAN+rVV10", "starting_structure": "a guess, made by putting other elements into another crystal's structure, and relaxing or resizing it with learned potentials"}, "values": {"electron_mass_mₑ": 0.73, "electron_masses_by_direction_mₑ": {"at 8° from the normal to the bc plane": 0.6, "along b": 0.71, "at 8° from c": 0.98}, "electron_density_of_states_mass_mₑ": 1.3, "effective_density_of_conduction_states_at_300_K_per_cm3": 3.6e+19, "conduction_bottom_at": "near k = (0.34, 0, −0.52)", "distance_to_the_next_conduction_band_eV": 0.22, "hole_mass_mₑ": 1.7, "hole_masses_by_direction_mₑ": {"at 24° from [101]": 1.0, "along b": 1.7, "at 6° from [10−1]": 4.9}, "hole_density_of_states_mass_mₑ": 3.2, "effective_density_of_valence_states_at_300_K_per_cm3": 1.4e+20, "valence_top_at": "near k = (0.37, 0, 0.34)", "distance_to_the_next_valence_band_eV": 0.23}, "ground_state": {"method": "r²SCAN+rVV10", "program": "dft", "energy_above_hull_meV_per_atom": 0, "magnetic_order": "none"}, "notes_on_the_results": {"notes": ["The remaining notes are on the crystal's structure and ground state.", "Learned potentials relaxed some other structures of this formula and put them higher, and DFT didn't calculate them, so one may still be lower."]}, "run_times": {"this_property": ["r²SCAN+rVV10 single point with band energies, 5 runs (10 atoms, 45 k-points): from 8 s (bands at 63 k-points) to 15 s (bands at 320 k-points) on 16 vCPUs, summing to 60 s.", "r²SCAN+rVV10 single point with band energies (10 atoms, 45 k-points, bands at 2 k-points): 9 s on 4 vCPUs (AMD EPYC).", "BoltzTraP2, band interpolation and Boltzmann transport (10 atoms, 4 bands, 556 irreducible k-points): 5 s on 4 vCPUs (Intel Xeon).", "Together these used 17 vCPU-minutes."]}}